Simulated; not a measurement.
{"formula": "FrYTe2", "space_group": "R-3m", "property": "electric field gradients and quadrupole couplings", "method": {"name": "r²SCAN+rVV10", "program": "dft", "known_error": "In our tests on 74 crystals, 83 quadrupole couplings of various elements lay typically 10% from the measured ones, and within 25% four times in five, though small ones can be far off."}, "notes": ["The gradients are for atoms at rest. Vzz is the tensor's principal value of largest size.", "Spin–orbit coupling is left out, which can move the gradients at and beside Te. In our tests it moved some heavy elements' by next to nothing, and Bi's in Bi₂Se₃ by over half.", "We haven't compared a gradient at Fr with measurement, so the known error doesn't cover it.", "The remaining notes are on the crystal's structure and ground state.", "Nearly all the compounds of Fr from which the hull is built are copies of like elements' compounds, so a missing competing phase is likelier than usual.", "The gap in r²SCAN+rVV10 is typically 20 to 30% too narrow, by our tests.", "With spin–orbit coupling a gap in r²SCAN+rVV10 is usually too narrow, so it needn't be nearer the real one than the gap without."], "values": {"sites": {"Fr": {"Vzz_1e21_V_per_m2": -28.5, "asymmetry": 0.0, "Vzz_axis": "along c"}, "Y": {"Vzz_1e21_V_per_m2": 0.41, "asymmetry": 0.0}, "Te": {"Vzz_1e21_V_per_m2": -0.5, "asymmetry": 0.0}}}, "structure": {"cell": {"a": 4.51, "c": 27.083}, "sites": [["Fr", "3a", 0, 0, 0], ["Y", "3b", 0, 0, 0.5], ["Te", "6c", 0, 0, 0.2292]], "relaxed_in": "r²SCAN+rVV10", "starting_structure": "a guess, made by putting other elements into another crystal's structure, with its cell estimated from like compounds, by learned potentials and a fit to DFT's volumes"}, "ground_state": {"method": "r²SCAN+rVV10", "program": "dft", "energy_above_hull_meV_per_atom": 0, "magnetic_order": "none"}, "run_times": {"this_property": ["r²SCAN+rVV10 single point with electric field gradients (4 atoms, 256 k-points): 16 s on 4 vCPUs (Intel Xeon)."]}}